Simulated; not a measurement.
{"property": "nucleation of a metal on a surface: a small cluster", "metal": "Zn", "atoms": 2, "substrate": "bare C54-TiSi₂(001)", "series": ["Zn clusters on bare C54-TiSi₂(001), by the number of atoms", "Clusters of 2 atoms on bare C54-TiSi₂(001), by the metal", "Clusters of 2 Zn atoms, by the substrate"], "slab": "The slab was cut from the bulk crystal, with 4 atomic layers. The lowest 2 are held at the bulk's places. Its cell has 96 atoms. This four-layer slab takes a slight (2×1) distortion, which is calculated and not a measured one. This clean face is only metastable. ", "method": "Plane-wave PAW DFT, with a dipole correction, a 3×3 k-mesh and 0.15 eV of Gaussian smearing, from which the energies are extrapolated to none. r²SCAN+rVV10 (cutoff 450 eV) chose the structures. RPBE (420 eV) and PBEsol (420 eV) relaxed those again wherever they give a value, with no wider search. All are on r²SCAN+rVV10's lattice. In the DFT code each final energy had a search for lower electronic states with collinear spins, which doesn't try every magnetic order. There is no spin–orbit, zero-point or thermal term, and no vibrations were calculated. The free atom is in each method's lowest state, which needn't be the real atom's.", "search": "The learned potentials PET-MAD-S v1.6.0 and PET-OMat-S v1.0.0 (with D3) and a third one relaxed 430 random, grown and altered starts, and any that split or came within 4.3 Å of its periodic image was dropped. r²SCAN+rVV10 at 450 eV on a 2×2 k-mesh shifted off Γ began to relax 8 of their low structures, and went on with 3, of which 1 had the full settings. A potential also chose some of the relaxations' steps, but every structure here ends on DFT's own forces (at most 0.06 eV/Å, or 0.08 in the other relaxed methods). In RPBE the lone adatom is a lower one, at another site or spin than the one that is printed, from a separate search for its diffusion in the same cell. The clusters had no such search, so that is left out of the agreement on the binding's sign.", "definitions": "On the learned potentials most of this metal's clusters break bonds of this surface, so flat and heaped ones aren't compared. The energies are of the lowest structure that was met by relaxing clusters onto the surface, and include any reaction, so the binding against free atoms is only a lower bound. A positive binding is a gain.", "known_errors": "This method missed our own marks against measurements. In r²SCAN+rVV10, dimers' binding on metals had a median error of 47% (0.09 eV; always guessing the measured median gives 34%), too strong in 6 of 14, with the right sign in 10 of 11 changes over 0.1 eV. Lone atoms' binding, nearly all on metals, had a median error of 26% (0.53 eV; always guessing the measured median gives 15%), too strong in 21 of 26, with the right sign in 48 of 62 changes over 0.1 eV. Whether the flat cluster of six is the lower gave the observed wetting in 50 of 59 pairs, and wrongly said 'wets' in 9 and 'does not wet' in 0, while guessing that metals alone are wetted gets 50. No nitride, silica or passivated face was among these. A search of twice the effort from another seed, on 5 random pairs of this sort, ended over 0.1 eV lower for 3 of 10 structures and as much higher for 1 (by at most 0.6 eV, or 4% of that one's binding against free atoms).", "doubts": ["Some of these results are doubtful; see the notes after them."], "energies_eV": {"binding per atom, against lone adatoms": {"r²SCAN+rVV10": -0.24, "RPBE": -0.59, "PBEsol": -0.21}, "energy per atom over the bulk metal": {"r²SCAN+rVV10": 0.1, "RPBE": 0.33, "PBEsol": 0.26}, "binding per atom, against free atoms": {"r²SCAN+rVV10": 1.59, "RPBE": 0.41, "PBEsol": 1.33}}, "agreement_on_the_sign": {"binding per atom, against lone adatoms": "all 2 methods agree"}, "structures_in_r²SCAN+rVV10": {"surface_cell_ang": [[12.55, 0.0], [-1.76, 12.49]], "lowest": {"shape": "a line", "distances_between_neighbours_ang": [2.56], "each_atom's_nearest_in_the_slab_ang": ["Si 2.39, Si 2.47, Ti 2.63", "Si 2.38, Si 2.46, Ti 2.59"], "heights_over_the_clean_slab's_highest_atom_but_H_ang": [0.36, 0.39], "slab_bonds_parted": {"Si–Si": 5, "Si–Ti": 4}, "largest_move_of_a_slab_atom_but_H_ang": 1.68, "bader_charge_e": -0.2, "atoms'_Hirshfeld_moments_muB": [0.0, 0.0], "moment_of_the_cell_muB": 0.6, "work_function_eV": 4.13, "binding_within_the_cluster_lifted_off_and_frozen_eV": 0.0, "binding_of_that_frozen_cluster_to_the_slab_eV": 3.18, "distance_to_its_periodic_image_ang": 10.1, "atoms_from_its_middle_ang": ["Zn 0.45 -1.20 -0.01", "Zn -0.45 1.20 0.01"], "nearest_slab_atoms_ang": ["Si 1.26 2.65 -0.80", "Si 2.76 -1.19 -0.60", "Si -2.67 2.18 -0.31", "Si -0.81 -3.30 -0.32", "Ti -2.11 -0.74 -0.41", "Ti 0.71 0.27 -2.49", "Ti 2.02 -3.63 -0.48", "Si -1.05 -1.86 -2.46", "Si -2.02 0.83 -2.47", "Si 1.50 -2.31 -2.60", "Ti -0.74 4.25 -0.42", "Si -0.29 2.96 -2.63"]}}, "lone_adatom": {"binding_against_the_free_atom_eV": {"r²SCAN+rVV10": 1.83, "RPBE": 1.0, "PBEsol": 1.53}, "in_r²SCAN+rVV10": {"each_atom's_nearest_in_the_slab_ang": ["Si 2.41, Si 2.49, Si 2.58, Ti 2.75"], "heights_over_the_clean_slab's_highest_atom_but_H_ang": [0.27], "slab_bonds_parted": {"Si–Si": 5, "Si–Ti": 3}, "largest_move_of_a_slab_atom_but_H_ang": 2.06, "bader_charge_e": -0.04, "atoms'_Hirshfeld_moments_muB": [0.0], "moment_of_the_cell_muB": 1.6, "work_function_eV": 4.05}}, "free_atom's_unpaired_electrons": {"r²SCAN+rVV10": 0.0, "RPBE": 0.0, "PBEsol": 0.0}, "bulk_metal_cohesive_energy_eV": {"r²SCAN+rVV10": 1.69, "RPBE": 0.74, "PBEsol": 1.58}, "clean_slab_in_r²SCAN+rVV10": {"work_function_eV": 3.84}, "notes_on_the_results": {"doubts": ["Under the lone adatom, a slab atom over 4.5 Å away moved by 0.5 Å, so its energy may include a change of the surface itself.", "On the learned potentials, bonds of the slab parted under 75% of the clusters of four that were let down on it. Such structures are many, so a lower one may well have been missed, for the lone adatom too."]}, "run_times": ["relaxations with a learned potential, and not DFT, 3 runs (97 to 98 atoms): 2 to 13 s each on one shared H100.", "search for a cluster's structures on the learned potential PET-MAD-S v1.6.0, 2 runs (97 to 98 atoms): 432 to 782 s each on 8 vCPUs (AMD EPYC, Intel Xeon).", "search for a cluster's structures on the learned potential PET-OMat-S v1.0.0, 2 runs (97 to 98 atoms): 159 to 292 s each on 8 vCPUs (AMD EPYC, Intel Xeon).", "r²SCAN+rVV10 points of a first look at a cluster, in the DFT code, 10 runs (97 to 98 atoms): 10 to 12 s each on one H100.", "r²SCAN+rVV10 points of a first look at a cluster (first steps chosen on PET-MAD-S v1.6.0, corrected to them), in the DFT code, 3 runs (97 to 98 atoms): 20 to 27 s each on one H100.", "r²SCAN+rVV10 points of a first look at a cluster (first steps chosen on PET-OMat-S v1.0.0, corrected to them), in the DFT code, 2 runs (98 atoms): 17 to 18 s each on one H100.", "r²SCAN+rVV10 points that relax a cluster (first steps chosen on PET-MAD-S v1.6.0, corrected to them), in the DFT code, 3 runs (97 to 98 atoms): 17 to 26 s each on one H100.", "r²SCAN+rVV10 points that relax a cluster (first steps chosen on PET-OMat-S v1.0.0, corrected to them), in the DFT code (98 atoms): 22 s on one H100.", "r²SCAN+rVV10 points that relax a cluster, in the DFT code (98 atoms): 14 s on one H100.", "r²SCAN+rVV10 points that relax a cluster, with the search for lower states (first steps chosen on PET-MAD-S v1.6.0, corrected to them), in the DFT code, 3 runs (97 to 98 atoms): 68 to 88 s each on one H100.", "RPBE points that relax a cluster, with the search for lower states (first steps chosen on PET-MAD-S v1.6.0, corrected to them), in the DFT code, 2 runs (97 to 98 atoms): 41 to 58 s each on one H100.", "PBEsol points that relax a cluster, with the search for lower states (first steps chosen on PET-MAD-S v1.6.0, corrected to them), in the DFT code, 2 runs (97 to 98 atoms): 39 to 43 s each on one H100.", "r²SCAN+rVV10 single points of a cluster lifted off its slab, with the search for lower states, in the DFT code (2 atoms): 9 s on one H100.", "r²SCAN+rVV10 relaxation of a clean slab (96 atoms): 940 s on 16 vCPUs (AMD EPYC).", "test of whether clusters break a slab's bonds, on the learned potential PET-MAD-S v1.6.0 (100 atoms): 197 s on 4 vCPUs (AMD EPYC).", "test of whether clusters break a slab's bonds, on the learned potential PET-OMat-S v1.0.0 (100 atoms): 101 s on 4 vCPUs (AMD EPYC).", "drawing of a cluster's random starts, 5 runs (97 to 99 atoms): 2 to 3 s each on 4 vCPUs (AMD EPYC, Intel Xeon).", "RPBE relaxation of a clean slab, 2 runs (96 atoms): 62 to 275 s each on 16 vCPUs (AMD EPYC).", "PBEsol relaxation of a clean slab, 2 runs (96 atoms): 104 to 673 s each on 16 vCPUs (Intel Xeon).", "r²SCAN+rVV10 single point of a clean slab, with the search for lower states, in the DFT code (96 atoms): 732 s on 16 vCPUs (AMD EPYC).", "r²SCAN+rVV10 states of a free atom in the DFT code (1 atoms): 23 s on 8 vCPUs (AMD EPYC).", "r²SCAN+rVV10 relaxation of a bulk metal in the DFT code (2 atoms): 10 s on 8 vCPUs (AMD EPYC).", "RPBE single point of a clean slab, with the search for lower states, in the DFT code (96 atoms): 512 s on 16 vCPUs (AMD EPYC).", "RPBE states of a free atom in the DFT code (1 atoms): 7 s on 8 vCPUs (AMD EPYC).", "RPBE relaxation of a bulk metal in the DFT code (2 atoms): 8 s on 8 vCPUs (AMD EPYC).", "PBEsol single point of a clean slab, with the search for lower states, in the DFT code (96 atoms): 414 s on 16 vCPUs (Intel Xeon).", "PBEsol states of a free atom in the DFT code (1 atoms): 11 s on 8 vCPUs (AMD EPYC).", "PBEsol relaxation of a bulk metal in the DFT code (2 atoms): 8 s on 8 vCPUs (AMD EPYC)."]}